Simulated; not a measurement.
{"formula": "Rb4Tl2S5", "space_group": "P-1", "property": "Bader charges", "method": {"name": "r²SCAN+rVV10, with Bader's analysis of the density", "program": "our DFT code", "known_error": "In our tests on over 100 crystals, our DFT code's and VASP's mean charges of an element differed by 0.01 e in the median, and by about 0.3 e at most, in perchlorates, where our DFT code's match a calculation with all the electrons."}, "notes": ["Sites are numbered by element in the order of the structure's list, and are given only where an element's atoms differ by 0.05 e or more.", "A Bader charge is not an oxidation state: in a salt it's usually smaller, and in an alloy it also counts how the atoms share the space.", "Our own script averages the atoms' charges, and gives any maximum of the density on a bond between two like atoms of a non-metal or metalloid to those atoms.", "The values leave out spin–orbit coupling.", "The remaining notes are on the crystal's structure and ground state.", "The gap in r²SCAN+rVV10 is typically 20 to 30% too narrow, by our tests."], "structure": {"cell": {"a": 7.534, "b": 9.355, "c": 10.999, "alpha": 73.41, "beta": 70.25, "gamma": 86.76}, "sites": [["Rb", "2i", 0.0102, 0.2906, 0.4077], ["Rb", "2i", 0.0445, 0.6793, 0.0473], ["Rb", "2i", 0.2633, 0.9748, 0.1665], ["Rb", "2i", 0.3854, 0.3133, 0.5879], ["Tl", "2i", 0.3775, 0.9036, 0.678], ["Tl", "2i", 0.4682, 0.5176, 0.1595], ["S", "2i", 0.2257, 0.021, 0.8576], ["S", "2i", 0.2291, 0.6175, 0.3248], ["S", "2i", 0.2764, 0.0206, 0.4639], ["S", "2i", 0.2956, 0.6215, 0.7326], ["S", "2i", 0.3154, 0.34, 0.0756]], "relaxed_in": "r²SCAN+rVV10", "starting_structure": "a guess, made by putting other elements into another crystal's structure, and relaxing or resizing it with learned potentials"}, "values": {"mean_charges_e": {"Rb": 0.82, "Tl": 0.87, "S": -1.0}, "charges_of_unlike_sites_e": {"S1": -1.04, "S2": -1.07, "S3": -0.97, "S4": -0.97, "S5": -0.95}, "mean_basin_volumes_Å3": {"Rb": 29.2, "Tl": 24.1, "S": 36.8}}, "ground_state": {"method": "r²SCAN+rVV10", "program": "our DFT code", "energy_above_hull_meV_per_atom": 0, "magnetic_order": "none"}, "run_times": {"this_property": ["Our DFT code, r²SCAN+rVV10 single point with Bader charges (22 atoms, 60 k-points): 26 s on 16 vCPUs (Intel Xeon)."]}}